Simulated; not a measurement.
{"film": "amorphous In–Ga oxide (In:Ga = 3:1)", "defect": "one added F", "method": "Plane-wave PAW DFT in our DFT code, at the one k-point (¼, ¼, ¼) and at the film's own fixed lattice. r²SCAN found the structures, with the middle of a smooth cutoff at 330 eV in the searches and then at 540 eV. HSE06, DD-PBE0 and HISS are single points at those structures, at 510 eV. DD-PBE0 has 1/ε∞ = 0.255 of exact exchange, by the film's calculated ε∞, and HISS is a double range-separated hybrid. An even number of electrons was relaxed without spin, and then tested for a lower magnetic state in r²SCAN, but not in the hybrids. \"HSE06, relaxed\" is no single point, but has each structure converged again in HSE06. At each charge DFT relaxed starting structures about the site. Where a first round of those gave a form of the wanted sort, with an even number of electrons, a learned potential proposed more. The lowest form of that sort was taken, which needn't be the lowest in the cell. Where hops were searched, it then settled, step by step, into any lower minimum that it reaches with its charge kept, either over less than 0.2 eV or, if that minimum is no hop away, by a way no higher than its lowest hop. The film wasn't annealed about it. Only the ion F⁻ was searched, between the film's atoms or in the place of an O that it pushes out. The first starts lay within about 3.5 Å of the chosen O, and were followed wherever they relaxed to. A hop moves the defect by over 1.5 Å, or changes which anions are bonded to each other. It keeps its charge all the way, and in r²SCAN has a barrier back of at least 0.15 eV. Ways on which the charge leaves for a band weren't aimed at, and don't count. A move of under 2.5 Å counts only if the ion both loses a metal and gains one. Changing places with an O was hardly searched. A hop may only cross the void that it's in, and leaving that can take several times as much, so the lowest doesn't show how mobile it is. A hop's barrier is r²SCAN's highest saddle over the start, with no zero-point energy or correction for images. Where it has several, those within 0.1 eV of that one were tested too, and some lower ones, as where its prefactor is large. Its rate adds the waiting time over any of them that lengthens the wait by a quarter or more in some method. An untested one may still be the slowest. A rate is along that one way, and counts no time in any minimum but the start. A hop's end may fall further. A single hop may be undone, so these aren't the activation energies of diffusion. Rates are from harmonic transition-state theory with quantum modes and no thermal expansion, times Skodje and Truhlar's tunnelling factor for a parabolic barrier. A prefactor is one saddle's rate divided by exp(−barrier/kT), so it includes the zero-point energy, which the barrier leaves out. Every method's rate has r²SCAN's prefactor, in which any other mode within 15 cm⁻¹ of zero counts as 15. A hop is a site's lowest of its sort in r²SCAN, even where the defect would sooner ionise. A site has no value where none of that sort was converged, and may have none where its search suggests a lower one, so those that have one needn't be typical. Nor has it one in a method in which the hop is shallow, with a filled level at its start or a counted saddle over the conduction edge or within 0.3 eV of it. Of a site's hops that end with the same sort of bonds among anions, only the lowest counts, and none does where a lower way was left unjoined. Two sites that lead to one form and hop count once. Each quantity is over the sites that have it in all the methods shown, if there are at least four, and a method that lacks over a fifth of its sites isn't shown. Any groups are by the metals about the defect's anion at the start.", "film's_making": "The film is modelled by 8 cubic, periodic and stoichiometric cells of 180 atoms, with no surface and no hydrogen of their own. A learned potential cooled each from a melt, at 10 K/ps from 1,900 to 700 K, at no pressure. r²SCAN relaxed the cells to zero pressure, though a cube keeps a shear stress of about 1 GPa, and aged them: it put a vacancy (neutral, and +2) or a proton at each O, or a hydride beside each metal atom, relaxed, undid that and relaxed again, and kept any form that was over 0.04 eV lower with no O–O or metal–metal bond. A wider search can still find lower ones. A sputtered or ALD film isn't made so, and its structure may differ.", "known_errors": {"hops": "At 14 sites of seven such defects in two compositions, r²SCAN's search was repeated with about twice the starts and paths. Two, of F and Cl in an O's place, found lower starts and hadn't ended. Of the others' 14 lowest barriers, eight stayed within 0.05 eV, and six fell, by 3 to 23%, so a lower hop is often missed. Converged again in cells four times as large, in r²SCAN at the lower cutoff, 13 barriers moved by 0.06 eV (root mean square; 4% of their mean), and one of them by about 20%. Another, which moves 26 atoms, didn't converge there. At the same structures, 94 r²SCAN barriers, none of them O₂'s, differed in VASP by 0.05 eV (root mean square; 4% of their mean), and the oxide ion's by 9%. Against the RPA at the same structures, 131 barriers of F, Cl, N₂ and the oxide ion differed by 8% in r²SCAN, 4% in HSE06, 5% in DD-PBE0 and 14% in HISS (root mean squares, over their mean of 1.3 eV). These defects' prefactors weren't tested, and nor was the harmonic approximation."}, "lab_check": {"hops": "We know of no measured barrier or rate that is surely this defect's, so these values are unchecked."}, "density_g/cm³": 6.51, "sites": "16 in 8 cells, each an O that was chosen at random, apart from its cell's others", "sites_at_which_a_hop_was_found,_by_charge": {"−1": 16}, "the barrier of the lowest hop found at charge −1 (F moves to another place), in eV": {"sites": 11, "mean": {"r²SCAN": 0.92, "HSE06": 0.92, "DD-PBE0": 0.93, "HISS": 0.98, "HSE06, relaxed": 0.92}, "standard_deviation": {"r²SCAN": 0.43, "HSE06": 0.45, "DD-PBE0": 0.46, "HISS": 0.51, "HSE06, relaxed": 0.46}, "least": {"r²SCAN": 0.31, "HSE06": 0.28, "DD-PBE0": 0.28, "HISS": 0.24, "HSE06, relaxed": 0.28}, "most": {"r²SCAN": 1.55, "HSE06": 1.58, "DD-PBE0": 1.58, "HISS": 1.71, "HSE06, relaxed": 1.6}}, "log10 of the rate per second of the lowest hop found at charge −1 (F moves to another place), at 100 °C": {"sites": 11, "mean": {"r²SCAN": 0.2, "HSE06": 0.2, "DD-PBE0": 0.1, "HISS": -0.6, "HSE06, relaxed": 0.2}, "standard_deviation": {"r²SCAN": 5.6, "HSE06": 5.9, "DD-PBE0": 5.9, "HISS": 6.6, "HSE06, relaxed": 5.9}}, "log10 of the rate per second of the lowest hop found at charge −1 (F moves to another place), at 250 °C": {"sites": 11, "mean": {"r²SCAN": 3.8, "HSE06": 3.8, "DD-PBE0": 3.7, "HISS": 3.2, "HSE06, relaxed": 3.8}, "standard_deviation": {"r²SCAN": 3.9, "HSE06": 4.1, "DD-PBE0": 4.1, "HISS": 4.6, "HSE06, relaxed": 4.1}}, "log10 of the rate per second of the lowest hop found at charge −1 (F moves to another place), at 400 °C": {"sites": 11, "mean": {"r²SCAN": 5.8, "HSE06": 5.7, "DD-PBE0": 5.7, "HISS": 5.3, "HSE06, relaxed": 5.7}, "standard_deviation": {"r²SCAN": 3.0, "HSE06": 3.2, "DD-PBE0": 3.2, "HISS": 3.6, "HSE06, relaxed": 3.2}}}